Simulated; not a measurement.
{"material": "P-4m2 InGaAs₂(100) [zincblende (110)] on Pnma CaSnO₃(001)", "family": "junctions of semiconductors and insulators", "design": {"substrate": "CaSnO3", "film": "InGaAs2", "fit": 1}, "method": "One abrupt interface between two stoichiometric slabs in vacuum, at 0 K, with the film strained to the substrate. Indices are on the axes of each space group's standard setting. Each crystal was relaxed beforehand in r²SCAN+rVV10 in VASP. The learned potential PET-MAD ranked its faces and endings, and with D3 chose the arrangement, and but for magnetic metals and some other magnets set the film's thinning and inner displacements and each slab's far face, which DFT holds as they are. r²SCAN+rVV10 in our DFT code (PAW, 480 eV, dipole correction) relaxed up to 6 Å on each side of the interface, and the same atoms of each slab alone, for up to three pairs of endings. The values are those of the pair with the highest work of separation less the cost of its two cuts, which is the potential's less what the bare slabs gain in DFT. Band edges are those of the unstrained bulk crystals in HSE06, plus any spin–orbit shift from r²SCAN in VASP, lined up by the atoms' potentials in each slab's middle, and followed to the interface along any field there.", "check_against_measurements": {"summary": "The valence offsets were compared with published measurements on 103 pairs, whatever face was measured, and the conduction offsets on 40, many of them derived from measured gaps. They were 0.91 and 0.93 eV off (root mean square). Half of the valence offsets were within 0.38 eV, but 19 missed by over 1 eV, and the worst by 3.9 eV. Sorted afterwards, those with a face that is said to be made neutral by a partly filled plane, or with a warning of a field, did no better than predicting no change, and those with a gap of over 6 eV were about 1.2 eV off. The work and the dipole are unchecked. About a fifth of the library was added after this comparison: most of its magnets, ordered alloys and semimetals, every crystal of over 24 atoms, and those with Pr, Nd or a noble gas.", "properties": {"valence offset": {"bar": "missed, with a mean error in a change of 0.92 eV, against a bar of 0.35 and 1.76 for predicting no change", "least_change_taken_as_resolved": "0.95 eV"}, "conduction offset": {"bar": "missed, with a mean error in a change of 0.70 eV, against a bar of 0.35 and 1.42 for predicting no change", "least_change_taken_as_resolved": "0.95 eV"}}}, "warnings": ["Under this face, InGaAs₂'s ordered cell has planes with unlike shares of In and Ga, where a random alloy's are alike. So its bare levels and the values belong to this ordering and ending, and needn't be the alloy's.", "InGaAs₂ is a small ordered cell, which stands for a crystal whose mixed atoms are usually disordered. Its gap and band edges may differ from a random one's by a few tenths of an eV.", "Nothing tests how far the two crystals would react in time, or whether this interface could be grown. Other faces, endings or oxygen contents can give very different values."], "caution": "Some of these results are doubtful; see the notes after them.", "substrate": {"formula": "CaSnO3", "space_group": "Pnma", "lattice_lengths_A": [5.683, 7.885, 5.51], "face": "(001)", "cells_in_the_ending": 1, "outer_planes_before_relaxing": "O₂, O at 0.5 Å, Ca₂Sn₂ at 1.1 Å, O at 1.7 Å", "on_the_relaxed_bare_face": "each element's outermost atom lies at a depth of 0.0 Å for O, 0.5 Å for Ca and 0.9 Å for Sn", "hse06_gap_eV": 4.21, "r2scan_rvv10_gap_without_spin_orbit_coupling_eV": 3.25, "spin_orbit_coupling_included": true, "bare_ionisation_energy_eV": 7.59, "bare_electron_affinity_eV": 3.38}, "film": {"formula": "InGaAs2", "space_group": "P-4m2", "lattice_lengths_A": [4.129, 4.129, 5.929], "face": "(100)", "cells_in_the_ending": 1, "outer_planes_before_relaxing": "InAs, GaAs at 2.1 Å", "on_the_relaxed_bare_face": "each element's outermost atom lies at a depth of 0.0 Å for As, 0.6 Å for In and 2.3 Å for Ga", "note": "The lattice lengths are the unstrained crystal's, and the bare levels the strained film's.", "hse06_gap_eV": 0.56, "r2scan_rvv10_gap_without_spin_orbit_coupling_eV": 0.33, "spin_orbit_coupling_included": true, "bare_ionisation_energy_eV": 4.8, "bare_electron_affinity_eV": 4.24}, "fit": "2 cells of InGaAs₂(100) on 1 of CaSnO₃(001), with [001] along [100], in 44.8 Å² and 118 atoms; the film is strained by −4.2% and −4.5% in the plane and +3.2% along its normal", "values": {"valence_offset_eV": 3.68, "conduction_offset_eV": 0.04, "work_of_separation_J_per_m2": 1.23, "shortest_distance_across_A": 2.2, "interface_dipole_eV": 0.9, "alignment": "between types I and II, as the two conduction edges are nearly level"}, "standard_errors": {"work_of_separation_J_per_m2": 0.01, "interface_dipole_eV": 0.14, "shortest_distance_across_A": 0.12}, "definitions": {"valence_offset_eV": "The film's valence edge less the substrate's.", "conduction_offset_eV": "The film's conduction edge less the substrate's.", "work_of_separation_J_per_m2": "The energy to part the interface into two relaxed slabs, with the film still strained.", "shortest_distance_across_A": "The shortest distance between an atom of the substrate and one of the film.", "interface_dipole_eV": "How far joining raises the film's levels against the substrate's, from where a common vacuum level puts them.", "standard_errors": "Rough allowances for tied endings, a field in a slab, charge in r²SCAN's bands or a semimetal's gap on the k-mesh. They aren't statistical, and leave out the method's own error."}, "search": ["the learned potential PET-MAD, with D3's dispersion, relaxed 32 placings of 2 pairs of endings, and has a work of separation of 1.30 J/m² for this one", "CaSnO₃ ends, before relaxing and in one cell of its face, in O₂, O at 0.5 Å, Ca₂Sn₂ at 1.1 Å, O at 1.7 Å", "InGaAs₂ ends, before relaxing and in one cell of its face, in InAs, GaAs at 2.1 Å", "InGaAs₂'s indices are on its ordered cell's axes, and its (100) is the (110) face of its parent zincblende"], "other_endings": ["in the same DFT with InGaAs₂ ending in GaAs, InAs at 2.1 Å, which ranks 0.02 J/m² behind: valence offset +3.69 eV, conduction offset +0.04 eV, dipole +1.19 eV and work of separation 1.21 J/m², with a bare ionisation energy of 5.08 eV for InGaAs₂ and Ga–O nearest across (its joined cell's furthest atom, of O, moved 0.75 Å; less sure, for a field in a slab)", "another pair of endings ties with the first, in this ranking or in the potential's alone, so its values could have come first"], "bonding": "shortest distance across 2.20 Å (In–O, the film's atom first); contacts within 1.17 times their covalent radii and 0.7 Å of both atoms' shortest: In–O 4.5 per nm² at 2.20 Å, As–Ca 4.5 per nm² at 3.06–3.09 Å", "structure": {"cell_A": [[5.683, 0.0, 0.0], [0.0, 7.885, 0.0], [0.0, 0.0, 57.6]], "symbols": "O O O Ca Sn Sn Ca O O O O O O Ca Sn Sn Ca O O O O O O Ca Sn Sn Ca O O O O O O Ca Sn Sn Ca O O O O O O Ca Sn Sn Ca O O O O O O Ca Sn Sn Ca O O O O O O Ca Sn Sn Ca O O O Ga As In As Ga As In As Ga As In As Ga As In As Ga As In As Ga As In As Ga As In As Ga As In As Ga As In As Ga As In As Ga As In As Ga As In As", "substrate_atoms": 70, "positions_from_the_learned_potential_A": [[1.86, 3.87, 6.74], [1.86, 0.08, 6.74], [5.35, 5.91, 6.96], [2.93, 1.97, 7.49], [0.15, 7.81, 7.68], [0.15, 4.02, 7.69], [2.97, 5.92, 7.22], [5.31, 1.97, 7.75], [4.0, 4.3, 8.67], [4.0, 7.53, 8.67], [1.01, 4.28, 9.48], [1.01, 7.54, 9.48], [2.57, 1.97, 9.76], [5.34, 5.91, 10.37], [2.83, 7.88, 10.36], [2.83, 3.94, 10.36], [0.27, 1.97, 10.45], [3.05, 5.91, 10.93], [4.5, 3.5, 11.48], [4.5, 0.44, 11.48], [1.7, 3.52, 12.05], [1.7, 0.43, 12.05], [0.22, 5.91, 12.57], [3.15, 1.97, 13.06], [0.0, 0.0, 13.14], [0.0, 3.94, 13.14], [2.54, 5.91, 13.21], [5.47, 1.97, 13.71], [3.98, 4.37, 14.22], [3.98, 7.46, 14.22], [1.14, 4.37, 14.8], [1.14, 7.46, 14.8], [2.62, 1.97, 15.32], [5.38, 5.91, 15.81], [2.84, 0.0, 15.89], [2.84, 3.94, 15.89], [0.31, 1.97, 15.97], [3.06, 5.91, 16.46], [4.54, 3.52, 16.98], [4.54, 0.43, 16.98], [1.7, 3.52, 17.56], [1.7, 0.43, 17.56], [0.22, 5.91, 18.08], [3.15, 1.97, 18.57], [0.0, 0.0, 18.65], [0.0, 3.94, 18.65], [2.54, 5.91, 18.72], [5.47, 1.97, 19.22], [3.98, 4.37, 19.73], [3.98, 7.46, 19.73], [1.18, 4.34, 20.34], [1.18, 7.49, 20.34], [2.64, 1.97, 20.94], [5.39, 5.91, 21.26], [2.88, 7.87, 21.44], [2.88, 3.96, 21.44], [0.29, 1.97, 21.39], [3.09, 5.91, 22.03], [4.74, 3.72, 22.27], [4.73, 0.22, 22.27], [1.95, 3.6, 23.32], [1.95, 0.34, 23.32], [0.43, 5.91, 23.65], [3.12, 1.97, 24.6], [0.05, 0.0, 23.98], [0.05, 3.94, 23.98], [2.83, 5.91, 24.34], [5.47, 1.97, 24.27], [4.2, 4.17, 25.27], [4.2, 7.65, 25.27], [2.63, 1.93, 50.03], [3.74, 7.85, 50.86], [5.02, 7.85, 48.54], [0.98, 1.93, 48.28], [2.26, 1.94, 46.19], [3.65, 7.85, 46.28], [5.06, 7.85, 44.11], [1.0, 1.94, 44.11], [2.24, 1.95, 41.98], [3.61, 7.87, 41.98], [5.06, 7.85, 39.84], [1.0, 1.94, 39.85], [2.24, 1.95, 37.71], [3.61, 7.87, 37.71], [5.06, 7.85, 35.58], [1.0, 1.94, 35.58], [2.24, 1.95, 33.45], [3.61, 7.87, 33.45], [5.06, 7.87, 31.31], [1.0, 1.95, 31.35], [2.17, 1.96, 29.18], [3.58, 7.88, 29.2], [5.18, 7.81, 27.2], [1.12, 1.96, 27.0], [2.63, 5.88, 50.03], [3.74, 3.9, 50.86], [5.02, 3.91, 48.54], [0.98, 5.88, 48.28], [2.26, 5.88, 46.19], [3.65, 3.91, 46.28], [5.06, 3.91, 44.11], [1.0, 5.88, 44.11], [2.24, 5.9, 41.98], [3.61, 3.93, 41.98], [5.06, 3.91, 39.84], [1.0, 5.88, 39.85], [2.24, 5.9, 37.71], [3.61, 3.93, 37.71], [5.06, 3.91, 35.58], [1.0, 5.88, 35.58], [2.24, 5.9, 33.45], [3.61, 3.93, 33.45], [5.06, 3.92, 31.31], [1.0, 5.89, 31.34], [2.2, 5.9, 29.19], [3.57, 3.92, 29.2], [5.18, 3.99, 27.2], [1.21, 5.9, 26.98]], "relaxed_positions_A": [[1.86, 3.87, 6.74], [1.86, 0.08, 6.74], [5.35, 5.91, 6.96], [2.93, 1.97, 7.49], [0.15, 7.81, 7.68], [0.15, 4.02, 7.69], [2.97, 5.92, 7.22], [5.31, 1.97, 7.75], [4.0, 4.3, 8.67], [4.0, 7.53, 8.67], [1.01, 4.28, 9.48], [1.01, 7.54, 9.48], [2.57, 1.97, 9.76], [5.34, 5.91, 10.37], [2.83, 7.88, 10.36], [2.83, 3.94, 10.36], [0.27, 1.97, 10.45], [3.05, 5.91, 10.93], [4.5, 3.5, 11.48], [4.5, 0.44, 11.48], [1.7, 3.52, 12.05], [1.7, 0.43, 12.05], [0.22, 5.91, 12.57], [3.15, 1.97, 13.06], [0.0, 0.0, 13.14], [0.0, 3.94, 13.14], [2.54, 5.91, 13.21], [5.47, 1.97, 13.71], [3.98, 4.37, 14.22], [3.98, 7.46, 14.22], [1.14, 4.37, 14.8], [1.14, 7.46, 14.8], [2.62, 1.97, 15.32], [5.38, 5.91, 15.81], [2.84, 0.0, 15.89], [2.84, 3.94, 15.89], [0.31, 1.97, 15.97], [3.06, 5.91, 16.46], [4.54, 3.52, 16.98], [4.54, 0.43, 16.98], [1.7, 3.52, 17.56], [1.7, 0.43, 17.56], [0.22, 5.91, 18.08], [3.15, 1.97, 18.57], [0.0, 0.0, 18.65], [0.0, 3.94, 18.65], [2.54, 5.91, 18.72], [5.47, 1.97, 19.22], [3.98, 4.37, 19.73], [3.98, 7.46, 19.73], [1.19, 4.35, 20.32], [1.19, 7.48, 20.32], [2.64, 1.97, 20.92], [5.39, 5.91, 21.27], [2.87, 7.87, 21.44], [2.87, 3.95, 21.44], [0.3, 1.97, 21.44], [3.07, 5.91, 22.01], [4.74, 3.74, 22.25], [4.74, 0.2, 22.25], [1.92, 3.59, 23.28], [1.92, 0.36, 23.28], [0.42, 5.91, 23.63], [3.1, 1.97, 24.61], [0.03, -0.0, 23.98], [0.03, 3.94, 23.98], [2.82, 5.91, 24.35], [5.43, 1.97, 24.19], [4.16, 4.16, 25.24], [4.16, 7.66, 25.24], [2.61, 1.94, 50.03], [3.71, 7.85, 50.86], [5.0, 7.85, 48.54], [0.95, 1.94, 48.28], [2.24, 1.94, 46.2], [3.62, 7.86, 46.28], [5.04, 7.85, 44.11], [0.97, 1.94, 44.11], [2.21, 1.96, 41.98], [3.58, 7.87, 41.98], [5.04, 7.85, 39.85], [0.97, 1.94, 39.85], [2.21, 1.96, 37.72], [3.58, 7.87, 37.72], [5.04, 7.85, 35.59], [0.97, 1.94, 35.59], [2.21, 1.96, 33.46], [3.58, 7.87, 33.46], [5.04, 7.87, 31.32], [0.99, 1.95, 31.32], [2.14, 1.96, 29.15], [3.56, 7.88, 29.2], [5.15, 7.81, 27.2], [1.08, 1.96, 26.95], [2.61, 5.88, 50.03], [3.71, 3.91, 50.86], [5.0, 3.91, 48.54], [0.95, 5.88, 48.28], [2.24, 5.89, 46.2], [3.62, 3.92, 46.28], [5.04, 3.91, 44.11], [0.97, 5.88, 44.11], [2.21, 5.9, 41.98], [3.58, 3.93, 41.98], [5.04, 3.91, 39.85], [0.97, 5.88, 39.85], [2.21, 5.9, 37.72], [3.58, 3.93, 37.72], [5.04, 3.91, 35.59], [0.97, 5.88, 35.59], [2.21, 5.9, 33.46], [3.58, 3.93, 33.46], [5.04, 3.92, 31.32], [0.98, 5.9, 31.32], [2.18, 5.9, 29.17], [3.56, 3.92, 29.2], [5.15, 3.99, 27.2], [1.19, 5.9, 26.94]], "largest_force_eV_per_A": 0.073}, "notes_on_the_results": {"warnings": ["The slab of CaSnO₃ carries a field, by which its levels are put 0.17 eV lower at the interface than in its middle. The values are less sure for that."]}, "run_times": ["structure search with the learned potential PET-MAD and D3 (118 atoms): 307 s on 16 vCPUs (AMD EPYC).", "r²SCAN+rVV10 potentials and edges of a bulk crystal in our DFT code, 2 runs (4 to 20 atoms): 6 s each on 16 vCPUs (AMD EPYC).", "HSE06 band edges of a bulk crystal in our DFT code (20 atoms): 8 s on 60 vCPUs (AMD EPYC).", "HSE06 band edges of a bulk crystal in our DFT code (4 atoms): 7 s on 16 vCPUs (AMD EPYC).", "r²SCAN+rVV10 relaxation of a slab in our DFT code, 5 runs (48 to 118 atoms): 52 to 576 s each on 16 vCPUs (AMD EPYC, Intel Xeon).", "r²SCAN+rVV10 single point of a slab in our DFT code, 5 runs (48 to 118 atoms): 51 to 300 s each on 16 vCPUs (Intel Xeon)."]}